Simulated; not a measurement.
{"title": "Diffusion of Ga through NbO-type WN, as an interstitial", "series": ["Ga in conducting nitrides, between the sites", "Guests in NbO-type WN, between the sites"], "method": "Plane-wave PAW DFT in our DFT code, in a neutral periodic cell of the ideal crystal, of fixed size, at 0 K, with no zero-point energy or spin–orbit coupling. The learned potentials PET-MAD-S 1.6 and PET-OMat-S 1.0 proposed starting structures, and give none of the values. r²SCAN relaxed them with quicker settings: a 2×2×2 k-mesh, a smearing of 0.2 eV, coarser grids, larger cores for a host's late metals, and plane waves that fade out around 390 eV. r²SCAN's energies are single points at those structures, on a 6×6×6 mesh (interpolated from a coarser one) with that cutoff at 510 eV and a search for lower electronic and magnetic states, and are extrapolated from a smearing of 0.1 eV to none. PBEsol, RPBE and optB86b-vdW gave single points on the coarse mesh, with spin only where r²SCAN has moments and with those structures stretched to each one's own lattice, and take r²SCAN's correction for the mesh.", "search": "As the barrier was high, each potential led a search of its own. In the one that is kept, the potential found 21 forms and tried 71 paths between them. Over both, r²SCAN made 45 relaxations, screened the saddles that could matter by single points, and made 12 climbing-image elastic bands, from bent starts. No saddle's vibrations were calculated. The search lets the guest push out a host atom that stays near, but adds no other defect to the ideal crystal. This is diffusion through the perfect lattice, while in a real film grain boundaries are often much faster.", "definitions": "The migration barrier is the highest saddle of the lowest path found on which the guest can travel without end, over the defect's lowest form. The highest saddle over the guest's own element is the solution energy plus the barrier. The guest comes from orthorhombic (α) Ga. A relaxation volume is by how much the defect would swell a free crystal, and directions are on the conventional cell's three axes.", "known_errors": "Interstitials' barriers in compounds haven't been checked against measurements. In tests, a final mesh 1.6 times as dense moved 9 barriers by 0.01 eV on average (0.4% of their size, and 0.03 eV at most), and 21 vacancies' formation energies by 0.03 eV on average (1.4% of their size, and 0.13 eV at most). Cells of twice the size moved 14 barriers by 0.09 eV on average (3.0% of their size, and 0.39 eV at most), and 12 vacancies' formation energies by 0.07 eV on average (2.3% of their size, and 0.29 eV at most). VASP in our DFT code's place moved 7 barriers by 0.01 eV on average (0.3% of their size, and 0.02 eV at most), and 4 vacancies' formation energies by 0.01 eV on average (0.3% of their size, and 0.02 eV at most). The search can miss a lower path or form. Of 53 routes that a test searched again, twice as hard and with other potentials, 4 ended with a saddle or a resting form over 0.1 eV lower, and 2 with one that much higher, by up to 23% of the barrier. ", "host": {"name": "NbO-type WN", "structure": "NbO type, which is rock salt with ordered vacancies on a quarter of both sites", "space_group": "Pm-3m (221)", "r²SCAN lattice constants, Å": [4.101, 4.101, 4.101], "r²SCAN bulk modulus, GPa": 371, "supercell": "96 sites, at least 11.6 Å from their images", "formation energy, eV per atom": {"r²SCAN": -0.48, "PBEsol": -0.55, "RPBE": -0.24, "optB86b-vdW": -0.54}, "r²SCAN mean Bader charges, e": {"W": 1.51, "N": -1.51}, "r²SCAN chemical potentials, in eV from the pure elements'": {"W-rich": {"W": 0.0, "N": -0.96}, "N-rich": {"W": -0.96, "N": 0.0}}}, "values": {"migration barrier, eV": {"r²SCAN": 5.63, "PBEsol": 5.49, "RPBE": 5.11, "optB86b-vdW": 5.24}, "solution energy, eV": {"r²SCAN": 1.34, "PBEsol": 1.3, "RPBE": 1.73, "optB86b-vdW": 1.44}, "highest saddle over the guest's own element, eV": {"r²SCAN": 6.97, "PBEsol": 6.79, "RPBE": 6.85, "optB86b-vdW": 6.68}, "directions": "That barrier is for travel in all three dimensions.", "agreement": "r²SCAN, PBEsol, RPBE and optB86b-vdW put the migration barrier from 5.11 to 5.63 eV, a spread of 9% of r²SCAN's value."}, "rates": {"about": "Each is log₁₀ of a rate in s⁻¹, as ν exp(−E/kT) with that functional's energy. ν is 4.6 THz, the frequency in a sine-shaped well of the limiting hop's r²SCAN height, length and mass. That leaves out the entropy and the number of equivalent hops, which can add two or more decades, and an error of 0.1 eV is 0.75 decades at 400 °C.", "one interstitial's passages over the highest saddle": {"100 °C": {"r²SCAN": -63.4, "PBEsol": -61.5, "RPBE": -56.4, "optB86b-vdW": -58.1}, "400 °C": {"r²SCAN": -29.5, "PBEsol": -28.4, "RPBE": -25.6, "optB86b-vdW": -26.5}, "800 °C": {"r²SCAN": -13.8, "PBEsol": -13.1, "RPBE": -11.4, "optB86b-vdW": -11.9}}}, "the lowest form, in r²SCAN": {"form": "The guest lies off the sites, 2.05 Å from the nearest.", "guest's nearest atoms' distances, Å": {"N": [2.02, 2.02, 2.02, 2.02, 2.02, 2.02]}, "guest's Bader charge, e": 1.79, "guest's Bader volume, Å³": 6.4, "guest's moment, μB": 0.0, "relaxation volume, Å³": 8.9, "atoms around the guest (x y z from it, Å)": "N 0.00 -2.02 0.00; N 0.00 2.02 0.00; N 2.02 0.00 0.00; N -2.02 0.00 0.00; N 0.00 0.00 2.02; N 0.00 0.00 -2.02; W 0.00 2.11 2.11; W 2.11 0.00 -2.11; W 0.00 -2.11 -2.11; W -2.11 0.00 -2.11; W -2.11 0.00 2.11; W 0.00 -2.11 2.11; W 2.12 0.00 2.11; W 0.00 2.12 -2.11; W -2.12 -2.12 0.00; W -2.12 2.12 0.00; W 2.12 2.12 0.00; W 2.12 -2.12 0.00"}, "the highest saddle, in r²SCAN": {"on a hop in which": "the guest moves 3.18 Å", "guest's nearest atoms' distances, Å": {"W": [2.34, 2.34, 2.35, 2.35], "N": [2.86, 2.86, 2.86, 2.86, 2.93, 2.93, 2.93, 2.93]}, "guest's Bader charge, e": -0.18, "guest's Bader volume, Å³": 14.0, "guest's moment, μB": 0.0, "relaxation volume, Å³": 17.6, "atoms around the guest (x y z from it, Å)": "W -0.08 0.00 2.34; W 2.34 0.00 -0.08; W 0.05 0.00 -2.35; W -2.35 0.00 0.07; N 2.01 2.02 -0.05; N 2.01 -2.02 -0.05; N -0.05 2.02 2.03; N -0.05 -2.03 2.03; N -0.06 2.03 -2.11; N -2.11 -2.03 -0.05; N -2.11 2.03 -0.05; N -0.06 -2.03 -2.11; N -2.17 0.00 -2.16; W 2.01 2.03 2.01; W 2.01 -2.03 2.01"}, "path": {"about": "Energies here are r²SCAN's with the quicker settings, over form A, which is the lowest with the final ones. These hops can be repeated without end, and each round advances the guest by 4.1 Å along [0 1 0] on average.", "forms": {"A": {"energy, eV": 0.0, "form": "The guest lies off the sites, 2.05 Å from the nearest."}, "B": {"energy, eV": 2.59, "form": "The guest lies off the sites, 1.59 Å from the nearest. Empty or shared site: N (1.6 Å from the guest). An atom of N (3.3 Å from the guest) lies off the sites, 2.2 Å from an atom of W."}}, "hops": [{"from": "A", "to": "B", "in which": "an atom of N moves 2.91 Å", "top, eV": 5.24}, {"from": "B", "to": "B", "in which": "the guest moves 3.18 Å", "top, eV": 5.73}, {"from": "B", "to": "A", "in which": "an atom of N moves 2.91 Å", "top, eV": 5.24}]}, "run_times": ["r²SCAN relaxation of the perfect supercell, in our DFT code (96 atoms): 46 s on 16 vCPUs (AMD EPYC).", "r²SCAN single points at the full cutoff, on the fine mesh with a search for lower electronic states, and on the coarse mesh, in our DFT code (96 atoms): 579 s on 16 vCPUs (AMD EPYC).", "single points in PBEsol, RPBE, optB86b-vdW, in our DFT code (96 atoms): 85 s on 8 vCPUs (AMD EPYC).", "relaxations of a reference crystal or molecule in each functional, in our DFT code, 8 runs (1 to 8 atoms): 8 to 79 s each on 8 vCPUs (AMD EPYC).", "a search for forms and paths with the learned potential PET-OMat-S 1.0, which only proposes structures, 2 runs (97 atoms): 958 to 1,187 s each on 8 vCPUs (AMD EPYC, Intel Xeon).", "a stretch of the search for the lowest path, which is many r²SCAN relaxations and elastic bands, in our DFT code, 2 runs (97 atoms): 143 to 208 s each on one H100.", "a search for forms and paths with the learned potential PET-MAD-S 1.6, which only proposes structures (97 atoms): 3,271 s on 8 vCPUs (AMD EPYC).", "r²SCAN single points at the full cutoff, on the fine mesh with a search for lower electronic states, and on the coarse mesh, in our DFT code, 2 runs (97 atoms): 34 to 35 s each on one H100.", "single points in PBEsol, RPBE, optB86b-vdW, in our DFT code (97 atoms): 13 s on one H100."]}